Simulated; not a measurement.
{"film": "amorphous In–Ga oxide (In:Ga = 3:1)", "defect": "an added N₂ molecule", "series": "N₂ molecules in amorphous In–Ga oxide (In:Ga = 3:1), from site to site", "method": "Plane-wave PAW DFT in our DFT code, at the one k-point (¼, ¼, ¼) and at the film's own fixed lattice. r²SCAN found the structures, with the middle of a smooth cutoff at 330 eV in the searches and then at 540 eV. HSE06, DD-PBE0 and HISS are single points at those structures, at 510 eV. DD-PBE0 has 1/ε∞ = 0.255 of exact exchange, by the film's calculated ε∞, and HISS is a double range-separated hybrid. An even number of electrons was relaxed without spin, and then tested for a lower magnetic state in r²SCAN, but not in the hybrids. \"HSE06, relaxed\" is no single point, but has each structure converged again in HSE06. At each charge DFT relaxed starting structures about the site. Where a first round of those gave a form of the wanted sort, with an even number of electrons, a learned potential proposed more. The lowest form of that sort was taken, which needn't be the lowest in the cell. Where hops were searched, it then settled, step by step, into any lower minimum that it reaches with its charge kept, either over less than 0.2 eV or, if that minimum is no hop away, by a way no higher than its lowest hop. The film wasn't annealed about it. Only whole, neutral N₂ was searched. The first starts lay within about 3.5 Å of the chosen O, and were followed wherever they relaxed to. No dispersion correction was added, which would lower a molecule's energy in the film. Its turning and rattling are treated as harmonic vibrations, which is crude in a wide void. A formation energy counts from the free molecule at rest. The edges are from a 2×2×2 mesh through Γ. Electrons that spread over more than a quarter of the atoms are the band's, and give no value. Atoms' charges and spins, lengths and harmonic wavenumbers are r²SCAN's, the last with all but the defect's own atoms held. A free energy adds the ideal gases, those atoms' modes and an O₂'s spin states, less the chosen O's three modes for each O of the film that those atoms include or replace, and no other change in the film's vibrations or edges. To see whether the glass itself had relaxed, each of r²SCAN's forms was undone and relaxed, which can miss a gain. A form one hop away wasn't, and may include one. It's the end of a hop that was recorded, and others may end lower. In, Ga and Zn count as bonded to O, F or N within 2.65, 2.35 and 2.5 Å, and to Cl within 0.35 more. Two anions are bonded within 2.1 Å, or 2.3 with Cl. A metal's count of O leaves out an added O₂. Its bond to O is broken or made if it passes that length by 0.15 Å on both sides. Coordinates are in Å from the middle of the defect's anions, or from the O that has most of a lone hole, as are a form's distances to the chosen site and to other forms. The film's change leaves out any atom that is added or taken out, with its bonds.", "film's_making": "The film is modelled by 8 cubic, periodic and stoichiometric cells of 180 atoms, with no surface and no hydrogen of their own. A learned potential cooled each from a melt, at 10 K/ps from 1,900 to 700 K, at no pressure. r²SCAN relaxed the cells to zero pressure, though a cube keeps a shear stress of about 1 GPa, and aged them: it put a vacancy (neutral, and +2) or a proton at each O, or a hydride beside each metal atom, relaxed, undid that and relaxed again, and kept any form that was over 0.04 eV lower with no O–O or metal–metal bond. A wider search can still find lower ones. A sputtered or ALD film isn't made so, and its structure may differ.", "known_errors": "At 30 sites of ten such defects in three compositions, r²SCAN's search was repeated with up to twice the starts and other random shakes. Of their 55 forms, 51 kept their energy within 0.05 eV. The other four differed by 0.3 to 0.5 eV (20 to 35% of r²SCAN's mean gap), two each way, so a search can miss a lower form. In cells four times as large, relaxed again in r²SCAN at the lower cutoff and with no new search, 55 formation energies moved by 0.13 eV, and 39 levels by 0.12 (root mean squares; both about 9% of that gap). Those of charged added O, of two holes and of two trapped electrons moved by up to 0.5. At the same structures, 16 r²SCAN levels differed in VASP by 0.04 eV, and 47 formation energies by 0.08 (root mean squares; 3 and 6% of that gap).", "lab_check": "No energy or level of this defect in an amorphous film was compared with a measurement, so those and their trends with composition are unchecked.", "cell": {"atoms": "In54 Ga18 O108", "side_Å": 13.26, "film's_density_g/cm³": 6.51}, "site": "cell 4, site 83, an O that was chosen beside its cell's widest void", "cell's_gap_eV": {"r²SCAN": 1.29, "HSE06": 2.25, "DD-PBE0": 2.99, "HISS": 3.19, "HSE06, relaxed": 2.3}, "charges": [{"charge": "0", "starting_structures": "27, of which 2 went to another place or bonding", "it_is": "an N₂ molecule", "bonds": ["N–N at 1.097 Å"], "its_anions": [{"atom": "N", "its_metals_(and_how_many_O_each_has)": "none", "Bader_charge_e": -0.07}, {"atom": "N", "its_metals_(and_how_many_O_each_has)": "none", "Bader_charge_e": -0.05}], "from_the_chosen_site_Å": 2.49, "film's_change": {"furthest_move": "O by 0.86 Å", "move_over_0.5_Å": "1 O", "bonds_broken": "1 Ga–O", "bonds_made": "1 In–O"}, "atoms_within_3.5_Å_xyz": "N -0.13 -0.50 0.19; N 0.13 0.50 -0.19; O -2.16 0.36 1.35; O 1.97 -1.44 1.03; O 0.75 1.75 1.92; Ga -2.53 0.95 -0.33; O 1.27 -1.08 -2.16; O -2.38 -0.61 -1.40; In -0.71 -1.03 -2.58; O 2.56 1.30 -1.10; O -1.81 2.31 -1.37; In 0.47 -2.51 1.99; Ga 1.84 0.65 -2.60; In 2.28 0.27 2.46; In 1.99 2.70 0.34; In 2.47 -2.18 -0.83; O 0.17 1.14 -3.25", "its_own_atoms'_wavenumbers_cm⁻¹": [2344, 321, 280, 241, 191, 93], "formation_energy_eV": {"r²SCAN": 1.53, "HSE06": 1.92, "DD-PBE0": 1.9, "HISS": 1.79, "HSE06, relaxed": 1.9}, "to_add_for_a_free_energy_eV": {"against": "1 bar of N₂", "100 °C": 0.62}}], "note_on_the_runs": "A run of rough relaxations has up to four, with the time of all and the steps of the longest.", "run_times": ["rough r²SCAN relaxations of a search, in our DFT code, 8 runs (180 to 182 atoms): 119 to 1,055 s each on 4 vCPUs (AMD EPYC, Intel Xeon).", "relaxations with a learned potential, and not DFT (182 atoms): 8 s on one shared H100.", "r²SCAN relaxation and single point, in our DFT code, 2 runs (180 to 182 atoms): 286 to 304 s each on 8 vCPUs (AMD EPYC, AMD EPYC 9755).", "single points in HSE06, DD-PBE0, HISS, with the search for lower states, in our DFT code (182 atoms): 45 s on one H100.", "HSE06 relaxation and single point, in our DFT code (182 atoms): 24 s on one H100.", "r²SCAN force constants by finite differences, in our DFT code, 2 runs (180 to 182 atoms): 496 to 1,031 s each on 8 vCPUs (AMD EPYC 9755, Intel Xeon).", "the molecule N₂ in each method, with its modes, in our DFT code (2 atoms): 208 s on 8 vCPUs (AMD EPYC 9755).", "rough r²SCAN relaxations of a search, in our DFT code (180 atoms): 8 s on one H200.", "r²SCAN relaxation and single point, in our DFT code (180 atoms): 12 s on one H200.", "single points in HSE06, DD-PBE0, HISS, with the search for lower states, in our DFT code (180 atoms): 41 s on one H200.", "HSE06 relaxation and single point, in our DFT code (180 atoms): 24 s on one H200.", "single points in r²SCAN, HSE06, DD-PBE0, HISS, with the search for lower states, in our DFT code (180 atoms): 150 s on one H200.", "single points in HSE06, with the search for lower states, in our DFT code (180 atoms): 41 s on one H200."]}